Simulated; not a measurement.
{"material": "Pa-3 PdAs₂(111) on P-42₁m AgYTe₂(101)", "family": "metals on semiconductors and insulators", "design": {"substrate": "AgYTe2", "film": "PdAs2", "fit": 1}, "method": "One abrupt interface between two stoichiometric slabs in vacuum, at 0 K, with the film strained to the substrate. Indices are on the axes of each space group's standard setting. Each crystal was relaxed beforehand in r²SCAN+rVV10 in VASP. The learned potential PET-MAD ranked its faces and endings, and with D3 chose the arrangement, and but for magnetic metals and some other magnets set the film's thinning and inner displacements and each slab's far face, which DFT holds as they are. r²SCAN+rVV10 in our DFT code (PAW, 480 eV, dipole correction) relaxed up to 6 Å on each side of the interface, and the same atoms of each slab alone, for up to three pairs of endings. The values are those of the pair with the highest work of separation less the cost of its two cuts, which is the potential's less what the bare slabs gain in DFT. Band edges are those of the unstrained bulk crystals in HSE06, plus any spin–orbit shift from r²SCAN in VASP, lined up by the atoms' potentials in each slab's middle, and followed to the interface along any field there.", "check_against_measurements": {"summary": "The barriers were compared with published measurements on 249 pairs, whatever face was measured and with a pair's two barriers related by its measured gap, and were 0.45 eV off for electrons and 0.53 for holes (root mean square), with the largest misses on wide gaps. Their differences between two substrates under one metal beat predicting none, though for electrons only narrowly without the gaps of over 5 eV, but those between two metals on one substrate didn't: they were 0.44 eV off against 0.38, though 70% of those measured at 0.2 eV or more had the right sign. The works were compared with those of 62 pairs, mostly from liquid drops on ceramics or glass and then raised by 28% (the median by which the solid metals' calculated surface energies exceed their liquids' measured surface tensions), and were 0.76 J/m² too high on average, most of all on nitrides, SiC and diamond, and their differences were worse than predicting none (1.04 against 0.54 J/m²). The dipole is unchecked. Where two metals' barriers were calculated to differ by 0.65 eV or more, the measured difference was typically a third of that, so a ranking of metals is the calculation's, and may not hold in real contacts. The 25 electron barriers that were calculated at 0.6 eV or less, with 1.5 eV or more for holes, were 0.5 eV too low on average. About a fifth of the library was added after this comparison: most of its magnets, ordered alloys and semimetals, every crystal of over 24 atoms, and those with Pr, Nd or a noble gas. Eleven electron barriers with those metals, seven of them Cr's, were then 0.77 eV off, or 0.43 without Cr on BN, which was 2.2 eV too low. Three more were stopped unfinished.", "properties": {"electron barrier": {"bar": "missed, with an error in a change of substrate of 0.63 eV, against a bar of 0.40 and 1.31 for predicting no change", "least_change_taken_as_resolved": "0.65 eV"}, "hole barrier": {"bar": "missed, with an error in a change of substrate of 0.80 eV, against a bar of 0.40 and 1.71 for predicting no change", "least_change_taken_as_resolved": "0.8 eV"}}, "failed": {"a barrier's change between two metals on one substrate": "an error of 0.44 eV, against a bar of 0.40 and 0.38 for predicting no change", "work of separation": "an error in a change of 1.04 J/m², against a bar of 0.45 and 0.54 for predicting no change"}}, "known_limit": "Against measurements of liquid metals on crystals with a gap, this method's works of separation did worse than predicting no change. They are those of ideal, clean faces, and can be many times the measured ones, above all on diamond, SiC and nitrides.", "warnings": ["Nothing tests how far the two crystals would react in time, or whether this interface could be grown. Other faces, endings or oxygen contents can give very different values."], "substrate": {"formula": "AgYTe2", "space_group": "P-42_1m", "lattice_lengths_A": [7.124, 7.124, 4.634], "face": "(101)", "cells_in_the_ending": 1, "outer_planes_before_relaxing": "Te₂, Ag at 0.3 Å, Y at 1.1 Å, Y at 1.5 Å", "on_the_relaxed_bare_face": "each element's outermost atom lies at a depth of 0.0 Å for Te, 0.9 Å for Ag and 1.3 Å for Y", "hse06_gap_eV": 1.44, "r2scan_rvv10_gap_without_spin_orbit_coupling_eV": 1.08, "spin_orbit_coupling_included": true, "bare_ionisation_energy_eV": 5.46, "bare_electron_affinity_eV": 4.02}, "film": {"formula": "PdAs2", "space_group": "Pa-3", "lattice_lengths_A": [6.01, 6.01, 6.01], "face": "(111)", "cells_in_the_ending": 1, "outer_planes_before_relaxing": "As, Pd₄ at 0.5 Å, As at 1.0 Å, As₃ at 1.9 Å", "on_the_relaxed_bare_face": "each element's outermost atom lies at a depth of 0.0 Å for As and 0.6 Å for Pd", "note": "The lattice lengths are the unstrained crystal's, and the bare levels the strained film's.", "bare_work_function_eV": 4.48}, "fit": "2 cells of PdAs₂(111) on 2 of AgYTe₂(101), with [10-1] along [10-1], in 121.1 Å² and 192 atoms; the film is strained by +0.0% and −3.2% in the plane and +1.7% along its normal", "values": {"electron_barrier_eV": 0.81, "hole_barrier_eV": 0.63, "work_of_separation_J_per_m2": 1.17, "shortest_distance_across_A": 2.7, "interface_dipole_eV": -0.35}, "standard_errors": {}, "definitions": {"electron_barrier_eV": "The substrate's conduction edge less the Fermi level.", "hole_barrier_eV": "The Fermi level less the substrate's valence edge.", "work_of_separation_J_per_m2": "The energy to part the interface into two relaxed slabs, with the film still strained.", "shortest_distance_across_A": "The shortest distance between an atom of the substrate and one of the film.", "interface_dipole_eV": "How far joining raises the film's levels against the substrate's, from where a common vacuum level puts them."}, "search": ["the learned potential PET-MAD, with D3's dispersion, relaxed 96 placings of 3 pairs of endings, and has a work of separation of 1.26 J/m² for this one", "AgYTe₂ ends, before relaxing and in one cell of its face, in Te₂, Ag at 0.3 Å, Y at 1.1 Å, Y at 1.5 Å", "PdAs₂ ends, before relaxing and in one cell of its face, in As, Pd₄ at 0.5 Å, As at 1.0 Å, As₃ at 1.9 Å"], "other_endings": ["in the same DFT with PdAs₂ ending in As₃, As at 0.8 Å, Pd₄ at 1.3 Å, As at 1.9 Å, which ranks 0.30 J/m² behind: electron barrier 0.90 eV, hole barrier 0.54 eV, dipole +0.02 eV and work of separation 0.95 J/m², with a bare work function of 4.94 eV for PdAs₂ and As–Ag nearest across (its joined cell's furthest atom, of As, moved 1.66 Å; less sure, for a rearranged joined cell and a rearranged bare slab)", "in the same DFT with PdAs₂ ending in As₃, As₃ at 0.8 Å, As at 1.6 Å, Pd₄ at 2.1 Å, which ranks 0.58 J/m² behind: electron barrier 0.66 eV, hole barrier 0.77 eV, dipole +0.29 eV and work of separation 0.59 J/m², with a bare work function of 4.98 eV for PdAs₂ and As–Ag nearest across (its joined cell's furthest atom, of Ag, moved 1.57 Å; less sure, for a rearranged joined cell)"], "bonding": "shortest distance across 2.70 Å (Pd–Te, the film's atom first); contacts within 1.17 times their covalent radii and 0.7 Å of both atoms' shortest: Pd–Te 6.6 per nm² at 2.70–3.06 Å, Pd–Ag 2.5 per nm² at 2.72–2.78 Å, As–Ag 1.7 per nm² at 2.77–3.03 Å, As–Y 2.5 per nm² at 2.78–2.94 Å, Pd–Y 4.1 per nm² at 3.26–3.52 Å", "structure": {"cell_A": [[0.0, 8.499, 0.0], [-14.249, 0.0, 0.0], [0.0, 0.0, 50.4]], "symbols": "Te Te Ag Y Y Ag Te Te Te Te Ag Y Y Ag Te Te Te Te Ag Y Y Ag Te Te Te Te Ag Y Y Ag Te Te Te Te Ag Y Y Ag Te Te Te Te Ag Y Y Ag Te Te Te Te Ag Y Y Ag Te Te Te Te Ag Y Y Ag Te Te Te Te Ag Y Y Ag Te Te Te Te Ag Y Y Ag Te Te Te Te Ag Y Y Ag Te Te Te Te Ag Y Y Ag Te Te As As As As As As As Pd Pd Pd Pd As As As As As As As As Pd Pd Pd Pd As As As As As As As As Pd Pd Pd Pd As As As As As As As As Pd Pd Pd Pd As As As As As As As As Pd Pd Pd Pd As As As As As As As As Pd Pd Pd Pd As As As As As As As As Pd Pd Pd Pd As As As As As As As As Pd Pd Pd Pd As", "substrate_atoms": 96, "positions_from_the_learned_potential_A": [[-5.83, 3.07, 7.04], [-4.92, 7.25, 7.19], [-3.92, 1.19, 7.94], [-7.0, 0.56, 8.28], [-3.84, 4.74, 8.54], [-7.08, 4.21, 9.28], [-1.48, 6.61, 9.31], [-2.09, 2.32, 9.59], [-5.66, 0.54, 10.96], [-5.02, 4.63, 11.27], [-3.52, 7.09, 11.25], [-7.12, 6.61, 12.01], [-3.56, 2.12, 12.38], [-7.12, 1.61, 13.17], [-1.44, 4.11, 13.21], [-2.12, 8.17, 13.49], [-5.68, 6.52, 14.79], [-5.0, 2.09, 15.06], [-3.56, 4.59, 15.11], [-7.12, 4.08, 15.9], [-3.56, 8.09, 16.27], [-7.12, 7.58, 17.05], [-1.44, 1.58, 17.1], [-2.12, 5.65, 17.38], [-5.68, 4.0, 18.67], [-5.0, 8.07, 18.95], [-3.56, 2.07, 18.99], [-7.12, 1.56, 19.78], [-3.56, 5.56, 20.15], [-7.12, 5.05, 20.94], [-1.44, 7.55, 20.98], [-2.12, 3.12, 21.26], [-5.68, 1.47, 22.56], [-5.0, 5.54, 22.83], [-3.56, 8.04, 22.88], [-7.12, 7.53, 23.67], [-3.56, 2.98, 24.01], [-7.19, 2.46, 24.78], [-1.41, 4.97, 24.74], [-2.1, 0.57, 25.24], [-5.51, 7.4, 26.33], [-5.07, 2.88, 26.65], [-3.61, 5.27, 26.49], [-7.06, 4.97, 27.49], [-3.57, 0.65, 28.1], [-6.46, 8.09, 28.8], [-1.4, 2.63, 28.8], [-2.43, 6.4, 28.76], [-12.96, 3.07, 7.04], [-12.05, 7.25, 7.19], [-11.05, 1.19, 7.94], [-14.13, 0.56, 8.28], [-10.97, 4.74, 8.54], [-14.21, 4.21, 9.28], [-8.61, 6.61, 9.31], [-9.21, 2.32, 9.59], [-12.79, 0.54, 10.96], [-12.14, 4.63, 11.27], [-10.64, 7.09, 11.25], [0.0, 6.61, 12.01], [-10.69, 2.12, 12.38], [0.0, 1.61, 13.17], [-8.57, 4.11, 13.21], [-9.24, 8.17, 13.49], [-12.81, 6.52, 14.79], [-12.13, 2.09, 15.06], [-10.69, 4.59, 15.11], [0.0, 4.08, 15.9], [-10.69, 8.09, 16.27], [0.0, 7.58, 17.05], [-8.57, 1.58, 17.1], [-9.24, 5.65, 17.38], [-12.81, 4.0, 18.67], [-12.13, 8.07, 18.95], [-10.69, 2.07, 18.99], [0.0, 1.56, 19.78], [-10.69, 5.56, 20.15], [0.0, 5.05, 20.94], [-8.57, 7.55, 20.98], [-9.24, 3.12, 21.26], [-12.81, 1.47, 22.56], [-12.13, 5.54, 22.83], [-10.69, 8.04, 22.88], [0.0, 7.53, 23.67], [-10.67, 3.03, 24.01], [-0.01, 2.47, 24.81], [-8.53, 5.0, 24.8], [-9.27, 0.58, 25.17], [-12.69, 7.31, 26.32], [-12.16, 3.06, 26.69], [-10.57, 5.43, 26.72], [-0.08, 4.98, 27.43], [-10.82, 0.63, 27.97], [-0.31, 8.31, 28.08], [-8.7, 2.63, 28.67], [-9.14, 6.8, 28.85], [-3.21, 6.14, 43.33], [-8.28, 6.5, 43.36], [-5.97, 1.79, 43.33], [-2.82, 3.85, 42.41], [-6.5, 8.01, 42.42], [-8.14, 2.65, 42.41], [-3.48, 0.61, 41.99], [-1.06, 4.85, 40.94], [-1.09, 0.69, 41.24], [-4.69, 2.66, 41.2], [-4.54, 6.95, 41.23], [-5.79, 4.85, 40.66], [-6.32, 1.58, 39.72], [-2.81, 6.03, 39.73], [-1.14, 2.69, 39.76], [-5.19, 8.07, 39.03], [-1.67, 8.03, 39.03], [-3.41, 2.71, 38.99], [-5.82, 4.86, 38.18], [-3.42, 0.6, 37.63], [-3.42, 4.85, 37.63], [-6.98, 6.98, 37.63], [-6.98, 2.73, 37.63], [-1.02, 4.85, 37.07], [-1.6, 1.6, 36.25], [-5.15, 1.73, 36.26], [-3.48, 6.97, 36.28], [-7.59, 3.87, 35.48], [-4.05, 3.73, 35.47], [-5.73, 6.99, 35.43], [-1.05, 4.87, 34.65], [-5.78, 4.87, 34.09], [-5.76, 0.6, 34.06], [-2.2, 6.99, 34.09], [-2.22, 2.74, 34.1], [-3.36, 0.61, 33.5], [-3.97, 5.89, 32.72], [-7.51, 5.98, 32.63], [-5.77, 2.75, 32.75], [-2.82, 3.91, 31.97], [-6.44, 8.01, 31.8], [-8.05, 2.72, 31.97], [-3.4, 0.67, 31.06], [-1.04, 4.89, 30.53], [-0.93, 0.63, 30.63], [-4.54, 2.83, 30.62], [-4.57, 7.03, 30.56], [-5.71, 4.89, 29.97], [-10.33, 1.89, 43.33], [-1.15, 2.25, 43.36], [-13.09, 6.04, 43.33], [-9.94, 8.1, 42.41], [-13.62, 3.76, 42.42], [-1.02, 6.9, 42.41], [-10.61, 4.86, 41.99], [-8.18, 0.6, 40.94], [-8.21, 4.94, 41.24], [-11.82, 6.91, 41.2], [-11.66, 2.7, 41.23], [-12.91, 0.6, 40.66], [-13.44, 5.83, 39.72], [-9.93, 1.78, 39.73], [-8.27, 6.94, 39.76], [-12.32, 3.82, 39.03], [-8.79, 3.78, 39.03], [-10.54, 6.96, 38.99], [-12.94, 0.61, 38.18], [-10.54, 4.85, 37.63], [-10.54, 0.6, 37.63], [-14.1, 2.73, 37.63], [-14.1, 6.98, 37.63], [-8.14, 0.6, 37.07], [-8.73, 5.85, 36.25], [-12.27, 5.98, 36.26], [-10.61, 2.72, 36.28], [-0.47, 8.12, 35.47], [-11.16, 7.97, 35.48], [-12.86, 2.74, 35.44], [-8.15, 0.6, 34.65], [-12.9, 0.61, 34.11], [-12.9, 4.86, 34.09], [-9.33, 2.73, 34.14], [-9.32, 6.98, 34.11], [-10.49, 4.84, 33.58], [-11.09, 1.62, 32.75], [-0.36, 1.79, 32.72], [-12.9, 6.98, 32.73], [-9.88, 8.18, 32.01], [-13.53, 3.81, 31.85], [-0.89, 6.99, 31.88], [-10.6, 4.78, 31.18], [-8.22, 0.72, 30.54], [-8.19, 4.74, 30.59], [-11.53, 6.99, 30.66], [-11.69, 2.7, 30.62], [-12.76, 0.54, 30.0]], "relaxed_positions_A": [[-5.83, 3.07, 7.04], [-4.92, 7.25, 7.19], [-3.92, 1.19, 7.94], [-7.0, 0.56, 8.28], [-3.84, 4.74, 8.54], [-7.08, 4.21, 9.28], [-1.48, 6.61, 9.31], [-2.09, 2.32, 9.59], [-5.66, 0.54, 10.96], [-5.02, 4.63, 11.27], [-3.52, 7.09, 11.25], [-7.12, 6.61, 12.01], [-3.56, 2.12, 12.38], [-7.12, 1.61, 13.17], [-1.44, 4.11, 13.21], [-2.12, 8.17, 13.49], [-5.68, 6.52, 14.79], [-5.0, 2.09, 15.06], [-3.56, 4.59, 15.11], [-7.12, 4.08, 15.9], [-3.56, 8.09, 16.27], [-7.12, 7.58, 17.05], [-1.44, 1.58, 17.1], [-2.12, 5.65, 17.38], [-5.68, 4.0, 18.67], [-5.0, 8.07, 18.95], [-3.56, 2.07, 18.99], [-7.12, 1.56, 19.78], [-3.56, 5.56, 20.15], [-7.12, 5.05, 20.94], [-1.44, 7.55, 20.98], [-2.12, 3.12, 21.26], [-5.68, 1.47, 22.56], [-5.0, 5.54, 22.83], [-3.56, 8.04, 22.88], [-7.12, 7.53, 23.67], [-3.55, 2.96, 24.02], [-7.23, 2.43, 24.77], [-1.44, 4.98, 24.75], [-2.1, 0.56, 25.26], [-5.51, 7.37, 26.36], [-5.1, 2.81, 26.62], [-3.64, 5.2, 26.52], [-7.06, 4.88, 27.47], [-3.61, 0.62, 28.16], [-6.57, 7.85, 28.84], [-1.44, 2.64, 28.81], [-2.45, 6.33, 28.78], [-12.96, 3.07, 7.04], [-12.05, 7.25, 7.19], [-11.05, 1.19, 7.94], [-14.13, 0.56, 8.28], [-10.97, 4.74, 8.54], [-14.21, 4.21, 9.28], [-8.61, 6.61, 9.31], [-9.21, 2.32, 9.59], [-12.79, 0.54, 10.96], [-12.14, 4.63, 11.27], [-10.64, 7.09, 11.25], [0.0, 6.61, 12.01], [-10.69, 2.12, 12.38], [0.0, 1.61, 13.17], [-8.57, 4.11, 13.21], [-9.24, 8.17, 13.49], [-12.81, 6.52, 14.79], [-12.13, 2.09, 15.06], [-10.69, 4.59, 15.11], [0.0, 4.08, 15.9], [-10.69, 8.09, 16.27], [0.0, 7.58, 17.05], [-8.57, 1.58, 17.1], [-9.24, 5.65, 17.38], [-12.81, 4.0, 18.67], [-12.13, 8.07, 18.95], [-10.69, 2.07, 18.99], [0.0, 1.56, 19.78], [-10.69, 5.56, 20.15], [0.0, 5.05, 20.94], [-8.57, 7.55, 20.98], [-9.24, 3.12, 21.26], [-12.81, 1.47, 22.56], [-12.13, 5.54, 22.83], [-10.69, 8.04, 22.88], [0.0, 7.53, 23.67], [-10.67, 3.0, 24.04], [-0.03, 2.46, 24.81], [-8.51, 4.98, 24.76], [-9.29, 0.54, 25.2], [-12.69, 7.31, 26.34], [-12.18, 3.03, 26.7], [-10.55, 5.37, 26.66], [-0.09, 4.96, 27.41], [-10.85, 0.59, 28.04], [-0.35, 8.2, 28.13], [-8.8, 2.66, 28.77], [-9.2, 6.7, 28.82], [-3.21, 6.19, 43.36], [-8.27, 6.55, 43.39], [-5.96, 1.84, 43.36], [-2.82, 3.89, 42.44], [-6.49, 8.06, 42.45], [-8.14, 2.7, 42.44], [-3.48, 0.66, 42.02], [-1.06, 4.89, 40.97], [-1.09, 0.74, 41.27], [-4.69, 2.7, 41.23], [-4.53, 6.99, 41.25], [-5.79, 4.89, 40.69], [-6.31, 1.62, 39.75], [-2.81, 6.08, 39.76], [-1.14, 2.74, 39.79], [-5.19, 8.11, 39.05], [-1.67, 8.08, 39.06], [-3.41, 2.76, 39.02], [-5.82, 4.9, 38.21], [-3.41, 0.65, 37.65], [-3.41, 4.9, 37.66], [-6.98, 7.03, 37.65], [-6.98, 2.77, 37.65], [-1.01, 4.9, 37.1], [-1.6, 1.64, 36.28], [-5.15, 1.78, 36.28], [-3.48, 7.02, 36.31], [-7.58, 3.93, 35.53], [-4.04, 3.77, 35.52], [-5.72, 7.05, 35.48], [-1.04, 4.91, 34.67], [-5.77, 4.93, 34.14], [-5.75, 0.65, 34.1], [-2.18, 7.02, 34.11], [-2.2, 2.79, 34.13], [-3.33, 0.64, 33.53], [-3.95, 5.91, 32.75], [-7.48, 6.04, 32.68], [-5.75, 2.82, 32.82], [-2.79, 3.92, 31.98], [-6.39, 8.05, 31.86], [-8.01, 2.79, 32.04], [-3.39, 0.71, 31.1], [-0.98, 4.9, 30.54], [-0.96, 0.67, 30.63], [-4.55, 2.87, 30.69], [-4.55, 7.06, 30.59], [-5.72, 4.94, 29.96], [-10.33, 1.94, 43.36], [-1.15, 2.3, 43.39], [-13.09, 6.09, 43.36], [-9.94, 8.14, 42.44], [-13.62, 3.81, 42.45], [-1.01, 6.95, 42.44], [-10.6, 4.91, 42.02], [-8.18, 0.64, 40.97], [-8.21, 4.99, 41.27], [-11.81, 6.95, 41.23], [-11.66, 2.74, 41.25], [-12.91, 0.65, 40.69], [-13.44, 5.87, 39.75], [-9.93, 1.83, 39.76], [-8.27, 6.99, 39.79], [-12.31, 3.87, 39.05], [-8.79, 3.83, 39.06], [-10.53, 7.01, 39.02], [-12.94, 0.65, 38.21], [-10.54, 4.9, 37.65], [-10.54, 0.65, 37.66], [-14.1, 2.78, 37.65], [-14.1, 7.02, 37.65], [-8.14, 0.65, 37.1], [-8.72, 5.89, 36.28], [-12.27, 6.03, 36.28], [-10.6, 2.77, 36.31], [-0.47, 8.17, 35.51], [-11.15, 8.02, 35.52], [-12.84, 2.78, 35.48], [-8.15, 0.66, 34.68], [-12.89, 0.66, 34.15], [-12.89, 4.9, 34.11], [-9.31, 2.79, 34.17], [-9.31, 7.04, 34.12], [-10.48, 4.9, 33.62], [-11.06, 1.64, 32.79], [-0.36, 1.8, 32.75], [-12.93, 7.03, 32.77], [-9.84, 8.24, 31.96], [-13.51, 3.81, 31.9], [-0.91, 7.01, 31.88], [-10.59, 4.85, 31.23], [-8.04, 0.82, 30.6], [-8.2, 4.8, 30.65], [-11.57, 7.04, 30.72], [-11.67, 2.76, 30.66], [-12.79, 0.61, 30.02]], "largest_force_eV_per_A": 0.037}, "run_times": ["structure search with the learned potential PET-MAD and D3 (192 atoms): 968 s on 16 vCPUs (AMD EPYC).", "r²SCAN+rVV10 potentials and edges of a bulk crystal in our DFT code (8 atoms): 6 s on 16 vCPUs (AMD EPYC).", "HSE06 band edges of a bulk crystal in our DFT code (8 atoms): 19 s on 16 vCPUs (AMD EPYC).", "r²SCAN+rVV10 relaxation of a slab in our DFT code, 7 runs (96 to 192 atoms): 129 to 1,164 s each on 16 vCPUs (AMD EPYC, Intel Xeon).", "r²SCAN+rVV10 single point of a slab in our DFT code, 7 runs (96 to 192 atoms): 143 to 1,198 s each on 16 vCPUs (AMD EPYC, Intel Xeon)."]}